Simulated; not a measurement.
{"series": "On Co(0001) with an adatom, one Co atom takes 2 Cl and then one NH₃ after another", "what_changes": "their number", "about": "These values are gathered from the members' own records, and the series may have further members that aren't given here. A pair of members is compared in the methods that have both. The methods disagree on it if two put it in opposite orders, each by more than any stated margin, and it's otherwise too close to tell if one is within that margin. Signs are counted likewise. A percentage is null where the mean size is within the margin. Agreement between methods doesn't show that they're right.", "quantities": [{"quantity": "the energy to take up the last ligand, in eV", "methods_and_checks": ["A model of a step in thermal atomic layer etching. Materials and reagents are varied systematically, so this pair needn't be a known or workable etch. Each value is the energy of its equation's right side less the left, so a large positive one is a very unfavourable step. What isn't in square brackets is a gas. Each gas is the one written molecule, though some would condense or form dimers, as those of Al and Ga do strongly. Plane-wave PAW DFT, with no zero-point terms. Learned potentials proposed the structures, r²SCAN+rVV10 converged them, and any other method is a single point on those. RPBE has no dispersion term, so can put a state that dispersion binds, as it does a large adsorbed molecule, far too high. This sort of step hasn't been checked against measurements on surfaces."], "members": [{"member": "1", "note": "[Co with 2 Cl] + NH₃ → [Co with 2 Cl and 1 NH₃]. By a learned potential, the surface with 2 Cl and 1 NH₃ on its Co atom is metastable by about 0.5 eV.", "r²SCAN+rVV10": -1.27, "rev-vdW-DF2": -0.97, "RPBE": -0.54}, {"member": "2", "note": "[Co with 2 Cl and 1 NH₃] + NH₃ → [Co with 2 Cl and 2 NH₃]. By a learned potential, the surface with 2 Cl and 2 NH₃ on its Co atom is metastable by about 0.7 eV.", "r²SCAN+rVV10": -1.18, "rev-vdW-DF2": -0.93, "RPBE": -0.5}], "agreement": {"margin": 0.03, "rev-vdW-DF2 against r²SCAN+rVV10": {"on_each_member's_sign": {"agree": 2, "disagree": 0}, "on_each_pair's_order": {"agree": 1, "disagree": 0}, "mean_difference": 0.275, "mean_absolute_difference_as_percent_of_the_mean_size": 22.4, "mean_absolute_difference_in_changes_between_members_as_percent_of_their_mean_size": 55.6}, "RPBE against r²SCAN+rVV10": {"on_each_member's_sign": {"agree": 2, "disagree": 0}, "on_each_pair's_order": {"agree": 1, "disagree": 0}, "mean_difference": 0.705, "mean_absolute_difference_as_percent_of_the_mean_size": 57.6, "mean_absolute_difference_in_changes_between_members_as_percent_of_their_mean_size": 55.6}}}, {"quantity": "the energy for the atom to leave with its ligands, in eV", "methods_and_checks": ["A model of a step in thermal atomic layer etching. Materials and reagents are varied systematically, so this pair needn't be a known or workable etch. Each value is the energy of its equation's right side less the left, so a large positive one is a very unfavourable step. What isn't in square brackets is a gas. Each gas is the one written molecule, though some would condense or form dimers, as those of Al and Ga do strongly. Plane-wave PAW DFT, with no zero-point terms. Learned potentials proposed the structures, r²SCAN+rVV10 converged them, and any other method is a single point on those. RPBE has no dispersion term, so can put a state that dispersion binds, as it does a large adsorbed molecule, far too high. This sort of step hasn't been checked against measurements on surfaces."], "members": [{"member": "1", "note": "[Co with 2 Cl and 1 NH₃] → [flat surface] + CoCl₂(NH₃). By a learned potential, the surface with 2 Cl and 1 NH₃ on its Co atom is metastable by about 0.5 eV.", "r²SCAN+rVV10": 3.38, "rev-vdW-DF2": 3.0, "RPBE": 1.43}, {"member": "2", "note": "[Co with 2 Cl and 2 NH₃] → [flat surface] + CoCl₂(NH₃)₂. In r²SCAN+rVV10 another spin of CoCl₂(NH₃)₂ lies within 0.3 eV, which the other methods didn't calculate and may prefer. By a learned potential, the surface with 2 Cl and 2 NH₃ on its Co atom is metastable by about 0.7 eV.", "r²SCAN+rVV10": 3.45, "rev-vdW-DF2": 3.03, "RPBE": 1.22}], "agreement": {"margin": 0.03, "all methods but RPBE": {"on_each_member's_sign": {"agree": 2, "disagree": 0}, "on_each_pair's_order": {"agree": 0, "disagree": 0, "too_close_to_tell": 1}}, "all methods": {"on_each_member's_sign": {"agree": 2, "disagree": 0}, "on_each_pair's_order": {"agree": 0, "disagree": 1}}, "rev-vdW-DF2 against r²SCAN+rVV10": {"on_each_member's_sign": {"agree": 2, "disagree": 0}, "on_each_pair's_order": {"agree": 0, "disagree": 0, "too_close_to_tell": 1}, "mean_difference": -0.4, "mean_absolute_difference_as_percent_of_the_mean_size": 11.7, "mean_absolute_difference_in_changes_between_members_as_percent_of_their_mean_size": 57.1}, "RPBE against r²SCAN+rVV10": {"on_each_member's_sign": {"agree": 2, "disagree": 0}, "on_each_pair's_order": {"agree": 0, "disagree": 1}, "mean_difference": -2.09, "mean_absolute_difference_as_percent_of_the_mean_size": 61.2, "mean_absolute_difference_in_changes_between_members_as_percent_of_their_mean_size": 400.0}}}, {"quantity": "the energy of the whole removal from this site, in eV", "methods_and_checks": ["A model of a step in thermal atomic layer etching. Materials and reagents are varied systematically, so this pair needn't be a known or workable etch. Each value is the energy of its equation's right side less the left, so a large positive one is a very unfavourable step. What isn't in square brackets is a gas. Each gas is the one written molecule, though some would condense or form dimers, as those of Al and Ga do strongly. Plane-wave PAW DFT, with no zero-point terms. Learned potentials proposed the structures, r²SCAN+rVV10 converged them, and any other method is a single point on those. RPBE has no dispersion term, so can put a state that dispersion binds, as it does a large adsorbed molecule, far too high. This sort of step hasn't been checked against measurements on surfaces."], "members": [{"member": "1", "note": "[surface] + 2 HCl + NH₃ → [flat surface] + CoCl₂(NH₃) + H₂.", "r²SCAN+rVV10": -1.18, "rev-vdW-DF2": -0.72, "RPBE": -0.84}, {"member": "2", "note": "[surface] + 2 HCl + 2 NH₃ → [flat surface] + CoCl₂(NH₃)₂ + H₂. In r²SCAN+rVV10 another spin of CoCl₂(NH₃)₂ lies within 0.3 eV, which the other methods didn't calculate and may prefer.", "r²SCAN+rVV10": -2.29, "rev-vdW-DF2": -1.62, "RPBE": -1.54}], "agreement": {"margin": 0.03, "all methods but RPBE": {"on_each_member's_sign": {"agree": 2, "disagree": 0}, "on_each_pair's_order": {"agree": 1, "disagree": 0}}, "all methods": {"on_each_member's_sign": {"agree": 2, "disagree": 0}, "on_each_pair's_order": {"agree": 1, "disagree": 0}}, "rev-vdW-DF2 against r²SCAN+rVV10": {"on_each_member's_sign": {"agree": 2, "disagree": 0}, "on_each_pair's_order": {"agree": 1, "disagree": 0}, "mean_difference": 0.565, "mean_absolute_difference_as_percent_of_the_mean_size": 32.6, "mean_absolute_difference_in_changes_between_members_as_percent_of_their_mean_size": 18.9}, "RPBE against r²SCAN+rVV10": {"on_each_member's_sign": {"agree": 2, "disagree": 0}, "on_each_pair's_order": {"agree": 1, "disagree": 0}, "mean_difference": 0.545, "mean_absolute_difference_as_percent_of_the_mean_size": 31.4, "mean_absolute_difference_in_changes_between_members_as_percent_of_their_mean_size": 36.9}}}, {"quantity": "the energy of the whole removal from the bulk crystal, in eV", "methods_and_checks": ["A model of a step in thermal atomic layer etching. Materials and reagents are varied systematically, so this pair needn't be a known or workable etch. Each value is the energy of its equation's right side less the left, so a large positive one is a very unfavourable step. What isn't in square brackets is a gas. Each gas is the one written molecule, though some would condense or form dimers, as those of Al and Ga do strongly. Plane-wave PAW DFT, with no zero-point terms. Learned potentials proposed the structures, r²SCAN+rVV10 converged them, and any other method is a single point on those. RPBE has no dispersion term, so can put a state that dispersion binds, as it does a large adsorbed molecule, far too high. This sort of step hasn't been checked against measurements on surfaces."], "members": [{"member": "1", "note": "[Co's share of the crystal] + 2 HCl + NH₃ → CoCl₂(NH₃) + H₂.", "r²SCAN+rVV10": -0.33, "rev-vdW-DF2": 0.36, "RPBE": 0.01}, {"member": "2", "note": "[Co's share of the crystal] + 2 HCl + 2 NH₃ → CoCl₂(NH₃)₂ + H₂. In r²SCAN+rVV10 another spin of CoCl₂(NH₃)₂ lies within 0.3 eV, which the other methods didn't calculate and may prefer.", "r²SCAN+rVV10": -1.44, "rev-vdW-DF2": -0.55, "RPBE": -0.7}], "agreement": {"margin": 0.03, "all methods but RPBE": {"on_each_member's_sign": {"agree": 1, "disagree": 1}, "on_each_pair's_order": {"agree": 1, "disagree": 0}}, "all methods": {"on_each_member's_sign": {"agree": 1, "disagree": 1}, "on_each_pair's_order": {"agree": 1, "disagree": 0}}, "rev-vdW-DF2 against r²SCAN+rVV10": {"on_each_member's_sign": {"agree": 1, "disagree": 1}, "on_each_pair's_order": {"agree": 1, "disagree": 0}, "mean_difference": 0.79, "mean_absolute_difference_as_percent_of_the_mean_size": 89.3, "mean_absolute_difference_in_changes_between_members_as_percent_of_their_mean_size": 18.0}, "RPBE against r²SCAN+rVV10": {"on_each_member's_sign": {"agree": 1, "disagree": 0, "too_close_to_tell": 1}, "on_each_pair's_order": {"agree": 1, "disagree": 0}, "mean_difference": 0.54, "mean_absolute_difference_as_percent_of_the_mean_size": 61.0, "mean_absolute_difference_in_changes_between_members_as_percent_of_their_mean_size": 36.0}}}]}